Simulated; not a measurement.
{"material": "Fm-3m GeTe(111) on I222 Ag₂BaSnSe₄(010)", "family": "junctions of semiconductors and insulators", "design": {"substrate": "Ag2BaSnSe4", "film": "GeTe Fm-3m", "fit": 1}, "method": "One abrupt interface between two stoichiometric slabs in vacuum, at 0 K, with the film strained to the substrate. Indices are on the axes of each space group's standard setting. Each crystal was relaxed beforehand in r²SCAN+rVV10 in VASP. The learned potential PET-MAD ranked its faces and endings, and with D3 chose the arrangement, and but for magnetic metals and some other magnets set the film's thinning and inner displacements and each slab's far face, which DFT holds as they are. r²SCAN+rVV10 in our DFT code (PAW, 480 eV, dipole correction) relaxed up to 6 Å on each side of the interface, and the same atoms of each slab alone, for up to three pairs of endings. The values are those of the pair with the highest work of separation less the cost of its two cuts, which is the potential's less what the bare slabs gain in DFT. Band edges are those of the unstrained bulk crystals in HSE06, plus any spin–orbit shift from r²SCAN in VASP, lined up by the atoms' potentials in each slab's middle, and followed to the interface along any field there.", "check_against_measurements": {"summary": "The valence offsets were compared with published measurements on 103 pairs, whatever face was measured, and the conduction offsets on 40, many of them derived from measured gaps. They were 0.91 and 0.93 eV off (root mean square). Half of the valence offsets were within 0.38 eV, but 19 missed by over 1 eV, and the worst by 3.9 eV. Sorted afterwards, those with a face that is said to be made neutral by a partly filled plane, or with a warning of a field, did no better than predicting no change, and those with a gap of over 6 eV were about 1.2 eV off. The work and the dipole are unchecked. About a fifth of the library was added after this comparison: most of its magnets, ordered alloys and semimetals, every crystal of over 24 atoms, and those with Pr, Nd or a noble gas.", "properties": {"valence offset": {"bar": "missed, with a mean error in a change of 0.92 eV, against a bar of 0.35 and 1.76 for predicting no change", "least_change_taken_as_resolved": "0.95 eV"}, "conduction offset": {"bar": "missed, with a mean error in a change of 0.70 eV, against a bar of 0.35 and 1.42 for predicting no change", "least_change_taken_as_resolved": "0.95 eV"}}}, "known_limit": "Our DFT code often warns that a k-mesh, which is shifted off Γ, lacks the crystal's symmetry. For 107 bulk crystals with that warning, the HSE06 gaps were within 0.1 eV of VASP's. Its effect on the slabs is untested.", "warnings": ["Spin–orbit coupling may close or invert GeTe's gap, which these edges don't allow for, so they may be out by a few tenths of an eV.", "Nothing tests how far the two crystals would react in time, or whether this interface could be grown. Other faces, endings or oxygen contents can give very different values."], "caution": "Some of these results are doubtful; see the notes after them.", "substrate": {"formula": "Ag2BaSnSe4", "space_group": "I222", "lattice_lengths_A": [7.139, 7.479, 8.349], "face": "(010)", "cells_in_the_ending": 1, "outer_planes_before_relaxing": "Se₂, Ag₂BaSn at 1.5 Å, Se₂ at 3.0 Å", "on_the_relaxed_bare_face": "each element's outermost atom lies at a depth of 0.0 Å for Se, 1.4 Å for Sn, 1.6 Å for Ag and 1.7 Å for Ba", "hse06_gap_eV": 0.87, "r2scan_rvv10_gap_without_spin_orbit_coupling_eV": 0.39, "spin_orbit_coupling_included": true, "bare_ionisation_energy_eV": 5.07, "bare_electron_affinity_eV": 4.19}, "film": {"formula": "GeTe", "space_group": "Fm-3m", "lattice_lengths_A": [5.945, 5.945, 5.945], "face": "(111)", "cells_in_the_ending": 2, "outer_planes_before_relaxing": "Ge, Te₂ at 1.7 Å", "on_the_relaxed_bare_face": "each element's outermost atom lies at a depth of 0.0 Å for Ge and 1.3 Å for Te", "note": "The lattice lengths are the unstrained crystal's, and the bare levels the strained film's.", "hse06_gap_eV": 0.28, "r2scan_rvv10_gap_without_spin_orbit_coupling_eV": 0.12, "spin_orbit_coupling_included": true, "bare_ionisation_energy_eV": 4.41, "bare_electron_affinity_eV": 4.13}, "fit": "4 cells of GeTe(111) on 1 of Ag₂BaSnSe₄(010), with [1-21] along [100], in 59.6 Å² and 104 atoms; the film is strained by −0.7% and −1.9% in the plane and +1.3% along its normal", "values": {"valence_offset_eV": 0.66, "conduction_offset_eV": 0.07, "work_of_separation_J_per_m2": 0.38, "shortest_distance_across_A": 2.76, "interface_dipole_eV": 0.01, "alignment": "between types I and II, as the two conduction edges are nearly level"}, "standard_errors": {"valence_offset_eV": 0.2, "conduction_offset_eV": 0.2, "interface_dipole_eV": 0.2}, "definitions": {"valence_offset_eV": "The film's valence edge less the substrate's.", "conduction_offset_eV": "The film's conduction edge less the substrate's.", "work_of_separation_J_per_m2": "The energy to part the interface into two relaxed slabs, with the film still strained.", "shortest_distance_across_A": "The shortest distance between an atom of the substrate and one of the film.", "interface_dipole_eV": "How far joining raises the film's levels against the substrate's, from where a common vacuum level puts them.", "standard_errors": "Rough allowances for tied endings, a field in a slab, charge in r²SCAN's bands or a semimetal's gap on the k-mesh. They aren't statistical, and leave out the method's own error."}, "search": ["the learned potential PET-MAD, with D3's dispersion, relaxed 32 placings, and has a work of separation of 0.40 J/m² for this one", "Ag₂BaSnSe₄ ends, before relaxing and in one cell of its face, in Se₂, Ag₂BaSn at 1.5 Å, Se₂ at 3.0 Å", "GeTe(111) is made neutral by a partly filled outer plane, and ends, before relaxing and in 2 cells of its face, in Ge, Te₂ at 1.7 Å"], "other_endings": [], "bonding": "shortest distance across 2.76 Å (Ge–Se, the film's atom first); contacts within 1.17 times their covalent radii and 0.7 Å of both atoms' shortest: Ge–Se 1.7 per nm² at 2.76 Å, Ge–Ag 1.7 per nm² at 2.79 Å", "structure": {"cell_A": [[7.139, 0.0, 0.0], [0.0, 8.349, 0.0], [0.0, 0.0, 60.48]], "symbols": "Se Se Ag Ag Ba Sn Se Se Se Se Ag Ag Ba Sn Se Se Se Se Ag Ag Ba Sn Se Se Se Se Ag Ag Ba Sn Se Se Se Se Ag Ag Ba Sn Se Se Se Se Ag Ag Ba Sn Se Se Ge Te Te Ge Ge Te Te Ge Ge Te Te Ge Ge Te Te Ge Ge Te Te Ge Ge Te Te Ge Ge Te Te Ge Ge Te Te Ge Ge Te Te Ge Ge Te Te Ge Ge Te Te Ge Ge Te Te Ge Ge Te Te Ge Ge Te Te Ge", "substrate_atoms": 48, "positions_from_the_learned_potential_A": [[1.4, 6.73, 6.71], [5.75, 1.61, 6.71], [3.74, 1.45, 8.25], [3.41, 6.89, 8.25], [0.0, 4.17, 8.36], [0.0, 0.0, 8.07], [5.6, 6.92, 9.58], [1.55, 1.43, 9.57], [5.04, 2.71, 10.53], [2.1, 5.64, 10.53], [0.0, 5.67, 11.99], [0.0, 2.68, 11.99], [3.57, 0.0, 11.99], [3.57, 4.17, 11.99], [2.1, 2.72, 13.46], [5.03, 5.63, 13.46], [1.46, 6.9, 14.25], [5.67, 1.45, 14.25], [3.57, 1.49, 15.73], [3.57, 6.86, 15.73], [0.0, 4.17, 15.73], [0.0, 0.0, 15.73], [5.67, 6.9, 17.2], [1.46, 1.45, 17.2], [5.03, 2.72, 17.99], [2.1, 5.63, 17.99], [0.0, 5.67, 19.46], [0.0, 2.68, 19.46], [3.57, 0.0, 19.46], [3.57, 4.17, 19.46], [2.1, 2.72, 20.94], [5.03, 5.63, 20.94], [1.46, 6.9, 21.73], [5.67, 1.45, 21.73], [3.56, 1.49, 23.2], [3.59, 6.86, 23.16], [0.01, 4.17, 23.18], [0.03, 0.02, 23.19], [5.67, 6.9, 24.65], [1.48, 1.48, 24.69], [5.23, 2.66, 25.65], [2.06, 5.6, 25.57], [7.02, 5.65, 26.87], [7.09, 2.72, 27.41], [3.57, 0.01, 26.82], [3.52, 4.05, 26.97], [2.26, 2.49, 28.48], [4.93, 5.77, 28.32], [1.58, 8.08, 53.77], [0.34, 5.99, 52.39], [3.93, 8.08, 52.37], [2.83, 5.99, 50.82], [6.44, 8.07, 50.33], [1.58, 8.07, 48.76], [5.16, 5.99, 48.85], [4.02, 8.07, 47.06], [0.45, 1.81, 47.06], [2.83, 5.98, 45.32], [6.4, 8.07, 45.32], [5.21, 5.98, 43.58], [1.64, 8.07, 43.58], [4.02, 8.07, 41.84], [0.45, 1.81, 41.84], [6.4, 8.07, 40.11], [2.83, 5.98, 40.11], [5.21, 5.98, 38.37], [1.64, 8.07, 38.37], [0.45, 5.98, 36.63], [4.02, 8.07, 36.63], [6.46, 8.06, 34.97], [2.9, 5.94, 34.89], [1.55, 8.2, 33.27], [5.19, 5.96, 32.92], [0.52, 5.96, 31.12], [4.1, 8.07, 31.32], [6.44, 8.15, 29.9], [1.58, 3.9, 53.77], [0.34, 1.82, 52.39], [3.93, 3.9, 52.37], [2.83, 1.82, 50.82], [6.44, 3.89, 50.33], [1.58, 3.9, 48.76], [5.16, 1.81, 48.85], [4.02, 3.9, 47.06], [0.45, 5.98, 47.06], [2.83, 1.81, 45.32], [6.4, 3.9, 45.32], [5.21, 1.81, 43.58], [1.64, 3.9, 43.58], [4.02, 3.9, 41.84], [0.45, 5.98, 41.84], [6.4, 3.9, 40.11], [2.83, 1.81, 40.11], [5.21, 1.81, 38.37], [1.64, 3.9, 38.37], [0.45, 1.81, 36.63], [4.02, 3.9, 36.63], [6.44, 3.88, 34.96], [2.81, 1.8, 34.87], [1.61, 3.95, 33.35], [5.21, 1.79, 32.94], [0.49, 1.74, 31.46], [4.06, 3.86, 31.47], [6.24, 4.0, 29.81]], "relaxed_positions_A": [[1.4, 6.73, 6.71], [5.75, 1.61, 6.71], [3.74, 1.45, 8.25], [3.41, 6.89, 8.25], [0.0, 4.17, 8.36], [0.0, 0.0, 8.07], [5.6, 6.92, 9.58], [1.55, 1.43, 9.57], [5.04, 2.71, 10.53], [2.1, 5.64, 10.53], [0.0, 5.67, 11.99], [0.0, 2.68, 11.99], [3.57, 0.0, 11.99], [3.57, 4.17, 11.99], [2.1, 2.72, 13.46], [5.03, 5.63, 13.46], [1.46, 6.9, 14.25], [5.67, 1.45, 14.25], [3.57, 1.49, 15.73], [3.57, 6.86, 15.73], [0.0, 4.17, 15.73], [0.0, 0.0, 15.73], [5.67, 6.9, 17.2], [1.46, 1.45, 17.2], [5.03, 2.72, 17.99], [2.1, 5.63, 17.99], [0.0, 5.67, 19.46], [0.0, 2.68, 19.46], [3.57, 0.0, 19.46], [3.57, 4.17, 19.46], [2.1, 2.72, 20.94], [5.03, 5.63, 20.94], [1.46, 6.9, 21.73], [5.67, 1.45, 21.73], [3.58, 1.48, 23.21], [3.57, 6.86, 23.18], [0.01, 4.17, 23.2], [0.03, 0.03, 23.2], [5.67, 6.92, 24.64], [1.49, 1.47, 24.69], [5.24, 2.69, 25.66], [2.06, 5.62, 25.56], [7.01, 5.67, 26.84], [7.07, 2.78, 27.46], [3.59, 0.02, 26.87], [3.53, 4.07, 26.97], [2.26, 2.53, 28.5], [4.93, 5.77, 28.32], [1.58, 8.05, 53.72], [0.34, 5.97, 52.34], [3.93, 8.05, 52.32], [2.83, 5.97, 50.77], [6.43, 8.04, 50.28], [1.58, 8.05, 48.71], [5.15, 5.96, 48.8], [4.01, 8.04, 47.01], [0.44, 1.78, 47.01], [2.82, 5.96, 45.27], [6.39, 8.04, 45.27], [5.2, 5.96, 43.54], [1.63, 8.04, 43.54], [4.01, 8.04, 41.8], [0.44, 1.78, 41.8], [6.39, 8.04, 40.06], [2.82, 5.96, 40.06], [5.2, 5.96, 38.32], [1.63, 8.04, 38.32], [0.44, 5.96, 36.58], [4.01, 8.04, 36.58], [6.43, 8.03, 34.91], [2.91, 5.94, 34.84], [1.59, 8.15, 33.28], [5.18, 5.95, 32.89], [0.53, 5.92, 31.11], [4.04, 8.07, 31.29], [6.43, 8.12, 29.97], [1.58, 3.88, 53.72], [0.34, 1.79, 52.34], [3.93, 3.88, 52.32], [2.83, 1.79, 50.77], [6.43, 3.87, 50.28], [1.58, 3.87, 48.71], [5.15, 1.78, 48.8], [4.01, 3.87, 47.01], [0.44, 5.96, 47.01], [2.82, 1.78, 45.27], [6.39, 3.87, 45.27], [5.2, 1.78, 43.54], [1.63, 3.87, 43.54], [4.01, 3.87, 41.8], [0.44, 5.96, 41.8], [6.39, 3.87, 40.06], [2.82, 1.78, 40.06], [5.2, 1.78, 38.32], [1.63, 3.87, 38.32], [0.44, 1.78, 36.58], [4.01, 3.87, 36.58], [6.42, 3.87, 34.87], [2.86, 1.77, 34.83], [1.63, 3.9, 33.35], [5.19, 1.77, 32.92], [0.52, 1.73, 31.45], [4.03, 3.85, 31.45], [6.25, 3.91, 29.87]], "largest_force_eV_per_A": 0.062}, "notes_on_the_results": {"warnings": ["GeTe's bare levels, and so the dipole, are those of its partly filled plane, and may be far from a real surface's. So may the line-up, where the crystals hardly bond.", "In r²SCAN's narrower gaps the two crystals' bands overlap, so charge that passes between them may make the offsets too small."]}, "run_times": ["structure search with the learned potential PET-MAD and D3 (104 atoms): 219 s on 16 vCPUs (AMD EPYC).", "r²SCAN+rVV10 potentials and edges of a bulk crystal in our DFT code, 2 runs (2 to 8 atoms): 3 to 8 s each on 16 vCPUs (AMD EPYC).", "HSE06 band edges of a bulk crystal in our DFT code, 2 runs (2 to 8 atoms): 5 to 16 s each on 16 vCPUs (AMD EPYC).", "r²SCAN+rVV10 relaxation of a slab in our DFT code, 3 runs (48 to 104 atoms): 67 to 379 s each on 16 vCPUs (AMD EPYC, Intel Xeon).", "r²SCAN+rVV10 single point of a slab in our DFT code, 3 runs (48 to 104 atoms): 69 to 398 s each on 16 vCPUs (AMD EPYC, Intel Xeon)."]}